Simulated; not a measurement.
{"series": "Clusters of 5 atoms on Rh(111)", "what_changes": "the metal", "about": "These values are gathered from the members' own records, and the series may have further members that aren't given here. A pair of members is compared in the methods that have both. The methods disagree on it if two put it in opposite orders, each by more than any stated margin, and it's otherwise too close to tell if one is within that margin. Signs are counted likewise. A percentage is null where the mean size is within the margin. Agreement between methods doesn't show that they're right.", "quantities": [{"quantity": "heaped less flat, for the whole cluster (positive if flat is lower), in eV", "methods_and_checks": ["Slab DFT in our DFT code, on the lowest flat and heaped clusters that a search with learned potentials and DFT found. Each semilocal method relaxed those, and any hybrid's or VASP's values are single points. A positive binding is a gain. One that breaks or much stretches a bond of the slab counts as reacted, and is used only where no other was found, or where most clusters react. A cluster is heaped if an atom sits on top of others, or stands over 1.2 Å above one and clearly further from the slab, so an upright one counts. Any other is called flat, and can be tilted, puckered or even three-dimensional. Either may be a saddle. This method missed our own marks against measurements. In r²SCAN+rVV10, dimers' binding on metals had a median error of 47% (0.09 eV; always guessing the measured median gives 34%), too strong in 6 of 14, with the right sign in 10 of 11 changes over 0.1 eV. Lone atoms' binding, nearly all on metals, had a median error of 26% (0.53 eV; always guessing the measured median gives 15%), too strong in 21 of 26, with the right sign in 48 of 62 changes over 0.1 eV. Whether the flat cluster of six is the lower gave the observed wetting in 50 of 59 pairs, and wrongly said 'wets' in 9 and 'does not wet' in 0, while guessing that metals alone are wetted gets 50. No nitride, silica or passivated face was among these. The search can miss a form's lowest cluster, and the slab, its mesh or a sheet's cell can be too small. A search of twice the effort from another seed, on 25 random pairs whose surface mostly stays intact, ended over 0.1 eV lower for 8 of 129 structures and as much higher for 1 (by at most 1.2 eV, or 11% of that one's binding against free atoms). It found 6 forms that the first hadn't, and missed 3. With a denser mesh (and a metal one layer thicker) or a wider sheet, the binding per atom of 12 clusters of four against free atoms moved by at most 0.09 eV (2%). Heaped less flat moved by at most 0.11 eV (10% of its mean size), but for one case whose new search missed the lowest heap, by 2.0 eV."], "members": [{"member": "Ag", "note": "Its own record lists doubts.", "PBEsol": 0.73, "r²SCAN+rVV10": 0.79, "RPBE": 0.5}, {"member": "Al", "note": "Its own record lists doubts.", "PBEsol": 2.06, "r²SCAN+rVV10": 2.08, "RPBE": 1.69}, {"member": "Au", "note": "Its own record lists doubts.", "PBEsol": 0.6, "r²SCAN+rVV10": 0.63, "RPBE": 0.37}, {"member": "Bi", "note": "Its own record lists doubts.", "PBEsol": 2.92, "r²SCAN+rVV10": 3.15, "RPBE": 2.55}, {"member": "Co", "note": "Its own record lists doubts.", "PBEsol": 0.85, "r²SCAN+rVV10": 1.01, "RPBE": 0.64}, {"member": "Cu", "note": "Its own record lists doubts.", "PBEsol": 0.95, "r²SCAN+rVV10": 0.99, "RPBE": 0.74}, {"member": "Fe", "note": "Its own record lists doubts.", "PBEsol": 0.89, "r²SCAN+rVV10": 1.05, "RPBE": 0.69}, {"member": "In", "note": "Its own record lists doubts.", "PBEsol": 1.09, "r²SCAN+rVV10": 1.2, "RPBE": 0.84}, {"member": "Ir", "note": "Its own record lists doubts.", "PBEsol": 0.68, "r²SCAN+rVV10": 0.7, "RPBE": 0.45}, {"member": "Mg", "note": "Its own record lists doubts.", "PBEsol": 1.3, "r²SCAN+rVV10": 1.39, "RPBE": 1.04}, {"member": "Mn", "note": "Its own record lists doubts.", "PBEsol": 1.44, "r²SCAN+rVV10": 1.71, "RPBE": 1.29}, {"member": "Mo", "note": "Its own record lists doubts.", "PBEsol": 1.13, "r²SCAN+rVV10": 1.11, "RPBE": 0.88}, {"member": "Nb", "note": "Its own record lists doubts.", "PBEsol": 1.04, "r²SCAN+rVV10": 1.29, "RPBE": 0.89}, {"member": "Ni", "note": "Its own record lists doubts.", "PBEsol": 1.04, "r²SCAN+rVV10": 0.78, "RPBE": 0.76}, {"member": "Pd", "note": "Its own record lists doubts.", "PBEsol": 1.06, "r²SCAN+rVV10": 1.07, "RPBE": 0.83}, {"member": "Pt", "note": "Its own record lists doubts.", "PBEsol": 0.99, "r²SCAN+rVV10": 1.0, "RPBE": 0.75}, {"member": "Re", "note": "Its own record lists doubts.", "PBEsol": 0.32, "r²SCAN+rVV10": 0.29, "RPBE": 0.06}, {"member": "Rh", "note": "Its own record lists doubts.", "PBEsol": 0.97, "r²SCAN+rVV10": 0.95, "RPBE": 0.68}, {"member": "Ru", "note": "Its own record lists doubts.", "PBEsol": 0.44, "r²SCAN+rVV10": 0.44, "RPBE": 0.18}, {"member": "Sb", "note": "Its own record lists doubts.", "PBEsol": 3.0, "r²SCAN+rVV10": 3.24, "RPBE": 2.71}, {"member": "Sn", "note": "Its own record lists doubts.", "PBEsol": 1.78, "r²SCAN+rVV10": 1.91, "RPBE": 1.59}, {"member": "Ta", "note": "Its own record lists doubts.", "PBEsol": 0.98, "r²SCAN+rVV10": 1.1, "RPBE": 0.79}, {"member": "Ti", "note": "Its own record lists doubts.", "PBEsol": 2.8, "r²SCAN+rVV10": 2.63, "RPBE": 2.39}, {"member": "W", "note": "A reacted structure lies 1.1 eV lower in PBEsol. Its own record lists doubts.", "PBEsol": 0.96, "r²SCAN+rVV10": 0.88, "RPBE": 0.59}, {"member": "Zn", "note": "Its own record lists doubts.", "PBEsol": 0.74, "r²SCAN+rVV10": 0.76, "RPBE": 0.54}], "agreement": {"margin": 0.05, "r²SCAN+rVV10 against PBEsol": {"on_each_member's_sign": {"agree": 25, "disagree": 0}, "on_each_pair's_order": {"agree": 256, "disagree": 12, "too_close_to_tell": 32}, "mean_difference": 0.0556, "mean_absolute_difference_as_percent_of_the_mean_size": 8.3, "mean_absolute_difference_in_changes_between_members_as_percent_of_their_mean_size": 19.0}, "RPBE against PBEsol": {"on_each_member's_sign": {"agree": 25, "disagree": 0}, "on_each_pair's_order": {"agree": 266, "disagree": 1, "too_close_to_tell": 33}, "mean_difference": -0.253, "mean_absolute_difference_as_percent_of_the_mean_size": 20.5, "mean_absolute_difference_in_changes_between_members_as_percent_of_their_mean_size": 10.0}}}, {"quantity": "binding per atom, against lone adatoms, in eV", "methods_and_checks": ["Slab DFT in our DFT code, on the lowest flat and heaped clusters that a search with learned potentials and DFT found. Each semilocal method relaxed those, and any hybrid's or VASP's values are single points. A positive binding is a gain. One that breaks or much stretches a bond of the slab counts as reacted, and is used only where no other was found, or where most clusters react. A cluster is heaped if an atom sits on top of others, or stands over 1.2 Å above one and clearly further from the slab, so an upright one counts. Any other is called flat, and can be tilted, puckered or even three-dimensional. Either may be a saddle. This method missed our own marks against measurements. In r²SCAN+rVV10, dimers' binding on metals had a median error of 47% (0.09 eV; always guessing the measured median gives 34%), too strong in 6 of 14, with the right sign in 10 of 11 changes over 0.1 eV. Lone atoms' binding, nearly all on metals, had a median error of 26% (0.53 eV; always guessing the measured median gives 15%), too strong in 21 of 26, with the right sign in 48 of 62 changes over 0.1 eV. Whether the flat cluster of six is the lower gave the observed wetting in 50 of 59 pairs, and wrongly said 'wets' in 9 and 'does not wet' in 0, while guessing that metals alone are wetted gets 50. No nitride, silica or passivated face was among these. The search can miss a form's lowest cluster, and the slab, its mesh or a sheet's cell can be too small. A search of twice the effort from another seed, on 25 random pairs whose surface mostly stays intact, ended over 0.1 eV lower for 8 of 129 structures and as much higher for 1 (by at most 1.2 eV, or 11% of that one's binding against free atoms). It found 6 forms that the first hadn't, and missed 3. With a denser mesh (and a metal one layer thicker) or a wider sheet, the binding per atom of 12 clusters of four against free atoms moved by at most 0.09 eV (2%). Heaped less flat moved by at most 0.11 eV (10% of its mean size), but for one case whose new search missed the lowest heap, by 2.0 eV."], "members": [{"member": "Ag", "note": "Its own record lists doubts.", "PBEsol": 0.25, "r²SCAN+rVV10": 0.25, "RPBE": 0.12}, {"member": "Al", "note": "Its own record lists doubts.", "PBEsol": 0.18, "r²SCAN+rVV10": 0.17, "RPBE": 0.18}, {"member": "Au", "note": "Its own record lists doubts.", "PBEsol": 0.29, "r²SCAN+rVV10": 0.26, "RPBE": 0.1}, {"member": "Bi", "note": "Its own record lists doubts.", "PBEsol": -0.06, "r²SCAN+rVV10": -0.05, "RPBE": -0.09}, {"member": "Co", "note": "Its own record lists doubts.", "PBEsol": 0.62, "r²SCAN+rVV10": 0.47, "RPBE": 0.52}, {"member": "Cu", "note": "Its own record lists doubts.", "PBEsol": 0.38, "r²SCAN+rVV10": 0.39, "RPBE": 0.29}, {"member": "Fe", "note": "Its own record lists doubts.", "PBEsol": 0.31, "r²SCAN+rVV10": 0.25, "RPBE": 0.25}, {"member": "In", "note": "Its own record lists doubts.", "PBEsol": 0.1, "r²SCAN+rVV10": 0.1, "RPBE": 0.02}, {"member": "Ir", "note": "Its own record lists doubts.", "PBEsol": 1.17, "r²SCAN+rVV10": 1.05, "RPBE": 0.94}, {"member": "Mg", "note": "Its own record lists doubts.", "PBEsol": -0.08, "r²SCAN+rVV10": -0.05, "RPBE": 0.0}, {"member": "Mn", "note": "Its own record lists doubts.", "PBEsol": 0.25, "r²SCAN+rVV10": 0.14, "RPBE": 0.19}, {"member": "Mo", "note": "Its own record lists doubts.", "PBEsol": 0.45, "r²SCAN+rVV10": 0.43, "RPBE": 0.37}, {"member": "Nb", "note": "Its own record lists doubts.", "PBEsol": -0.25, "r²SCAN+rVV10": -0.26, "RPBE": -0.26}, {"member": "Ni", "note": "Its own record lists doubts.", "PBEsol": 0.52, "r²SCAN+rVV10": 0.47, "RPBE": 0.42}, {"member": "Pd", "note": "Its own record lists doubts.", "PBEsol": 0.42, "r²SCAN+rVV10": 0.4, "RPBE": 0.27}, {"member": "Pt", "note": "Its own record lists doubts.", "PBEsol": 0.61, "r²SCAN+rVV10": 0.56, "RPBE": 0.4}, {"member": "Re", "note": "Its own record lists doubts.", "PBEsol": 1.16, "r²SCAN+rVV10": 1.18, "RPBE": 1.02}, {"member": "Rh", "note": "Its own record lists doubts.", "PBEsol": 0.79, "r²SCAN+rVV10": 0.76, "RPBE": 0.62}, {"member": "Ru", "note": "Its own record lists doubts.", "PBEsol": 1.03, "r²SCAN+rVV10": 0.74, "RPBE": 0.8}, {"member": "Sb", "note": "Its own record lists doubts.", "PBEsol": -0.05, "r²SCAN+rVV10": -0.06, "RPBE": -0.08}, {"member": "Sn", "note": "Its own record lists doubts.", "PBEsol": 0.09, "r²SCAN+rVV10": 0.09, "RPBE": 0.04}, {"member": "Ta", "note": "Its own record lists doubts.", "PBEsol": -0.22, "r²SCAN+rVV10": -0.22, "RPBE": -0.24}, {"member": "Ti", "note": "Its own record lists doubts.", "PBEsol": -0.41, "r²SCAN+rVV10": -0.38, "RPBE": -0.35}, {"member": "W", "note": "A reacted structure lies 1.1 eV lower in PBEsol. Its own record lists doubts.", "PBEsol": 0.43, "r²SCAN+rVV10": 0.43, "RPBE": 0.34}, {"member": "Zn", "note": "Its own record lists doubts.", "PBEsol": 0.15, "r²SCAN+rVV10": 0.16, "RPBE": 0.07}], "agreement": {"margin": 0.04, "r²SCAN+rVV10 against PBEsol": {"on_each_member's_sign": {"agree": 25, "disagree": 0}, "on_each_pair's_order": {"agree": 272, "disagree": 0, "too_close_to_tell": 28}, "mean_difference": -0.034, "mean_absolute_difference_as_percent_of_the_mean_size": 10.4, "mean_absolute_difference_in_changes_between_members_as_percent_of_their_mean_size": 13.9}, "RPBE against PBEsol": {"on_each_member's_sign": {"agree": 22, "disagree": 0, "too_close_to_tell": 3}, "on_each_pair's_order": {"agree": 273, "disagree": 2, "too_close_to_tell": 25}, "mean_difference": -0.0876, "mean_absolute_difference_as_percent_of_the_mean_size": 24.1, "mean_absolute_difference_in_changes_between_members_as_percent_of_their_mean_size": 19.7}}}, {"quantity": "energy per atom over the bulk metal, in eV", "methods_and_checks": ["Slab DFT in our DFT code, on the lowest flat and heaped clusters that a search with learned potentials and DFT found. Each semilocal method relaxed those, and any hybrid's or VASP's values are single points. A positive binding is a gain. One that breaks or much stretches a bond of the slab counts as reacted, and is used only where no other was found, or where most clusters react. A cluster is heaped if an atom sits on top of others, or stands over 1.2 Å above one and clearly further from the slab, so an upright one counts. Any other is called flat, and can be tilted, puckered or even three-dimensional. Either may be a saddle. This method missed our own marks against measurements. In r²SCAN+rVV10, dimers' binding on metals had a median error of 47% (0.09 eV; always guessing the measured median gives 34%), too strong in 6 of 14, with the right sign in 10 of 11 changes over 0.1 eV. Lone atoms' binding, nearly all on metals, had a median error of 26% (0.53 eV; always guessing the measured median gives 15%), too strong in 21 of 26, with the right sign in 48 of 62 changes over 0.1 eV. Whether the flat cluster of six is the lower gave the observed wetting in 50 of 59 pairs, and wrongly said 'wets' in 9 and 'does not wet' in 0, while guessing that metals alone are wetted gets 50. No nitride, silica or passivated face was among these. The search can miss a form's lowest cluster, and the slab, its mesh or a sheet's cell can be too small. A search of twice the effort from another seed, on 25 random pairs whose surface mostly stays intact, ended over 0.1 eV lower for 8 of 129 structures and as much higher for 1 (by at most 1.2 eV, or 11% of that one's binding against free atoms). It found 6 forms that the first hadn't, and missed 3. With a denser mesh (and a metal one layer thicker) or a wider sheet, the binding per atom of 12 clusters of four against free atoms moved by at most 0.09 eV (2%). Heaped less flat moved by at most 0.11 eV (10% of its mean size), but for one case whose new search missed the lowest heap, by 2.0 eV."], "members": [{"member": "Ag", "note": "Its own record lists doubts.", "PBEsol": 0.05, "r²SCAN+rVV10": 0.05, "RPBE": -0.08}, {"member": "Al", "note": "Its own record lists doubts.", "PBEsol": -1.13, "r²SCAN+rVV10": -1.18, "RPBE": -0.98}, {"member": "Au", "note": "Its own record lists doubts.", "PBEsol": 0.07, "r²SCAN+rVV10": 0.09, "RPBE": -0.09}, {"member": "Co", "note": "Its own record lists doubts.", "PBEsol": 0.8, "r²SCAN+rVV10": 0.61, "RPBE": 0.64}, {"member": "Cu", "note": "Its own record lists doubts.", "PBEsol": 0.27, "r²SCAN+rVV10": 0.3, "RPBE": 0.17}, {"member": "Fe", "note": "Its own record lists doubts.", "PBEsol": 0.65, "r²SCAN+rVV10": 0.36, "RPBE": 0.45}, {"member": "Ir", "note": "Its own record lists doubts.", "PBEsol": 1.36, "r²SCAN+rVV10": 1.37, "RPBE": 1.15}, {"member": "Mg", "note": "Its own record lists doubts.", "PBEsol": -0.94, "r²SCAN+rVV10": -0.96, "RPBE": -0.74}, {"member": "Mo", "note": "Its own record lists doubts.", "PBEsol": 1.0, "r²SCAN+rVV10": 1.04, "RPBE": 0.94}, {"member": "Nb", "note": "Its own record lists doubts.", "PBEsol": 0.28, "r²SCAN+rVV10": 0.19, "RPBE": 0.28}, {"member": "Ni", "note": "Its own record lists doubts.", "PBEsol": 0.64, "r²SCAN+rVV10": 0.61, "RPBE": 0.51}, {"member": "Pd", "note": "Its own record lists doubts.", "PBEsol": 0.31, "r²SCAN+rVV10": 0.33, "RPBE": 0.14}, {"member": "Pt", "note": "Its own record lists doubts.", "PBEsol": 0.57, "r²SCAN+rVV10": 0.59, "RPBE": 0.38}, {"member": "Re", "note": "Its own record lists doubts.", "PBEsol": 1.54, "r²SCAN+rVV10": 1.58, "RPBE": 1.43}, {"member": "Rh", "note": "Its own record lists doubts.", "PBEsol": 0.93, "r²SCAN+rVV10": 0.86, "RPBE": 0.72}, {"member": "Ru", "note": "Its own record lists doubts.", "PBEsol": 1.39, "r²SCAN+rVV10": 1.34, "RPBE": 1.2}, {"member": "Ta", "note": "Its own record lists doubts.", "PBEsol": 0.45, "r²SCAN+rVV10": 0.44, "RPBE": 0.45}, {"member": "Ti", "note": "Its own record lists doubts.", "PBEsol": -0.86, "r²SCAN+rVV10": -0.94, "RPBE": -0.75}, {"member": "W", "note": "A reacted structure lies 1.1 eV lower in PBEsol. Its own record lists doubts.", "PBEsol": 1.45, "r²SCAN+rVV10": 1.55, "RPBE": 1.41}, {"member": "Zn", "note": "Its own record lists doubts.", "PBEsol": -0.57, "r²SCAN+rVV10": -0.58, "RPBE": -0.57}], "agreement": {"margin": 0.04, "r²SCAN+rVV10 against PBEsol": {"on_each_member's_sign": {"agree": 20, "disagree": 0}, "on_each_pair's_order": {"agree": 176, "disagree": 2, "too_close_to_tell": 12}, "mean_difference": -0.0305, "mean_absolute_difference_as_percent_of_the_mean_size": 7.7, "mean_absolute_difference_in_changes_between_members_as_percent_of_their_mean_size": 9.8}, "RPBE against PBEsol": {"on_each_member's_sign": {"agree": 18, "disagree": 2}, "on_each_pair's_order": {"agree": 180, "disagree": 1, "too_close_to_tell": 9}, "mean_difference": -0.08, "mean_absolute_difference_as_percent_of_the_mean_size": 16.5, "mean_absolute_difference_in_changes_between_members_as_percent_of_their_mean_size": 14.9}}}]}